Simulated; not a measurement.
{"formula": "Ba3ScIrO6", "space_group": "R-3c", "property": "Bader charges", "method": {"name": "r²SCAN, with Bader's analysis of the density", "program": "our DFT code", "known_error": "In our tests on over 100 crystals, our DFT code's and VASP's mean charges of an element differed by 0.01 e in the median, and by about 0.3 e at most, in perchlorates, where our DFT code's match a calculation with all the electrons."}, "notes": ["A Bader charge is not an oxidation state: in a salt it's usually smaller, and in an alloy it also counts how the atoms share the space.", "Our own script averages the atoms' charges, and gives any maximum of the density on a bond between two like atoms of a non-metal or metalloid to those atoms.", "The values leave out spin–orbit coupling.", "The remaining notes are on the crystal's structure and ground state.", "In our tests on compounds of Rh, Ir, Pd, Pt or Au with oxygen or a halogen, the gap in r²SCAN was typically 30 to 50% narrower than HSE06's, which may itself be too wide.", "With spin–orbit coupling a gap in r²SCAN is usually too narrow, so it needn't be nearer the real one than the gap without."], "values": {"mean_charges_e": {"Ba": 1.53, "Sc": 2.0, "Ir": 1.25, "O": -1.31}, "mean_basin_volumes_Å3": {"Ba": 22.5, "Sc": 9.1, "Ir": 13.2, "O": 13.4}}, "structure": {"cell": {"a": 10.187, "c": 11.353}, "sites": [["Ba", "18e", 0.3679, 0, 0.25], ["Sc", "6a", 0, 0, 0.25], ["Ir", "6b", 0, 0, 0], ["O", "36f", 0.0181, 0.1633, 0.3789]], "relaxed_in": "r²SCAN", "starting_structure": "a guess, made by putting other elements into another crystal's structure, and relaxing or resizing it with learned potentials"}, "ground_state": {"method": "r²SCAN", "program": "our DFT code", "energy_above_hull_meV_per_atom": 0, "magnetic_order": "none"}, "run_times": {"this_property": ["Our DFT code, r²SCAN single point with Bader charges (22 atoms, 128 k-points): 29 s on 4 vCPUs (AMD EPYC)."]}}